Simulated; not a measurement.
{"property": "segregation of a dopant, solute or vacancy to a planar fault", "host": "Cu", "host_structure": "fcc", "fault": "top of the slip by 1/6[1 1 -2] on (1 1 1)", "guest": "Ta on a site of Cu", "series": ["Guests on sites of Cu at the top of the slip by 1/6[1 1 -2] on (1 1 1) in fcc Cu"], "definition": "A segregation energy is that of the cell with the guest at a site, less that with it at the reference, 11.4 Å from the fault's middle. A negative one means that the fault binds the guest. The crystal has slipped by 0.53 of the vector, where its energy is highest, so a negative one lowers the barrier to slip.", "method": "r²SCAN, with plane waves and PAW, in a fixed periodic cell of 132 sites, in which the faults lie 23 Å apart and the guest 8.8 Å from its images. The learned potential PET-MAD, which knows no charge, relaxed 15 starts, with the guest or its neighbours pushed off each site. r²SCAN relaxed every atom, from each ideal site, keeping each start's symmetry, with each atomic plane's centre held sideways. The plane waves faded out smoothly about a cutoff of 450 eV, with Gaussian smearing of 0.2 eV, and energies are taken to zero width. It was relaxed on 4×4×1 k-points, and its energy is on 7×7×2. The DFT code's search for lower electronic states ran on each final structure, on the coarser mesh, and included magnetic ones. PBEsol and RPBE repeated the main sites as single points on r²SCAN's structures, at 360 and 360 eV. The structures were scaled by 0.997 for PBEsol and 1.027 for RPBE, which brings the pure host to that functional's own volume. There is no spin–orbit coupling, and no vibration or temperature. Neighbours are listed out to 3.08 Å, or to 1.22 times the nearest one's distance if that is more.", "known_errors": "These segregation energies haven't been checked against measurements. Wider or longer cells, or denser k-meshes, moved the energies of ten substitutional solutes in nonmagnetic elemental metals by 0.005 eV (5%) on average, and at most by 0.02. Larger cells weren't tried in compounds. A search with three times the starts and no symmetry changed one of 13 cases drawn at random, none of them an interstitial, by over 0.01 eV. That was Ni in TiN, by 0.06, which can leave its site in several directions. A metal's expansion is an estimate, corrected by the finer mesh's stress and a guessed stiffness, and can differ by 0.05 Å from its relaxed structure's.", "segregation_energy_on_the_site_nearest_the_fault's_middle_eV": {"r2SCAN": -0.049, "PBEsol": -0.056, "RPBE": -0.03}, "agreement": "The methods agree on the sign. They span 0.026, or 58% of their mean size.", "sites": [{"height_ang": -1.06, "segregation_energy_eV": {"r2SCAN": -0.049, "PBEsol": -0.056, "RPBE": -0.03}, "r2SCAN": {"without_the_guest": {"neighbours_ang": "2 Cu at 2.471, 9 Cu at 2.529, 1 Cu at 3.018, 1 Cu at 3.081", "bader_charge_e": 0.0}, "neighbours_ang": "2 Cu at 2.546, 2 Cu at 2.570, 2 Cu at 2.587, 2 Cu at 2.602, 2 Cu at 2.618, 1 Cu at 2.628, 1 Cu at 2.963, 1 Cu at 2.996", "move_off_the_site_ang": 0.05, "bader_charge_e": 1.19, "segregation_on_the_coarser_mesh_eV": -0.047}}, {"height_ang": -3.13, "segregation_energy_eV": {"r2SCAN": -0.019, "PBEsol": -0.021, "RPBE": -0.011}, "r2SCAN": {"without_the_guest": {"neighbours_ang": "12 Cu at 2.529", "bader_charge_e": 0.0}, "neighbours_ang": "6 Cu at 2.582, 2 Cu at 2.592, 4 Cu at 2.602", "move_off_the_site_ang": 0.02, "bader_charge_e": 1.18, "segregation_on_the_coarser_mesh_eV": -0.021}}, {"height_ang": -5.19, "segregation_energy_eV": {"r2SCAN": -0.006}, "r2SCAN": {"without_the_guest": {"neighbours_ang": "12 Cu at 2.528", "bader_charge_e": 0.0}, "neighbours_ang": "6 Cu at 2.582, 6 Cu at 2.595", "move_off_the_site_ang": 0.0, "bader_charge_e": 1.18, "segregation_on_the_coarser_mesh_eV": 0.009}}, {"height_ang": -9.32, "segregation_energy_eV": {"r2SCAN": -0.002}, "r2SCAN": {"without_the_guest": {"neighbours_ang": "12 Cu at 2.528", "bader_charge_e": 0.0}, "neighbours_ang": "6 Cu at 2.582, 6 Cu at 2.595", "move_off_the_site_ang": 0.0, "bader_charge_e": 1.18, "segregation_on_the_coarser_mesh_eV": 0.0}}, {"height_ang": -11.39, "role": "the reference", "stands_at_eV": 0.0, "r2SCAN": {"without_the_guest": {"neighbours_ang": "12 Cu at 2.528", "bader_charge_e": 0.0}, "neighbours_ang": "6 Cu at 2.582, 6 Cu at 2.595", "move_off_the_site_ang": 0.0, "bader_charge_e": 1.18}}], "change_in_the_fault's_energy_for_each_percent_of_those_sites_mJ_per_m2": {"about": "It's an estimate for dilute guests spread at random, with no segregation. One part sums the energies on the 6 atomic planes of Cu nearest the fault, and is uncertain by about 0.9, from the reference alone. The other is from the fault's own stress, as each per cent changes the lattice by +0.23%, taken as alike along all axes.", "r2SCAN": -2.4, "its_parts": {"from_the_sites": -4.3, "from_the_lattice": 1.9}}, "relaxation_volume_at_the_reference_from_the_cell's_pressure_r2SCAN_ang3": 7.9, "clean_fault_r2SCAN": {"energy_mJ_per_m2": 187, "expansion_along_the_normal_ang": 0.06, "volume_for_each_site_ang3": 11.46}, "perfect_crystal_r2SCAN": {"space_group": "Fm-3m (225)", "unstrained_cell_to_which_the_indices_refer": {"a_ang": 3.576, "b_ang": 3.576, "c_ang": 3.576, "alpha": 90.0, "beta": 90.0, "gamma": 90.0}, "bulk_modulus_at_fixed_shape_and_sites_GPa": 162}, "structures_r2SCAN": {"about": "The atoms are those nearest the guest, in Å from it, with z along the fault's normal.", "cell_ang": [[7.585, -4.379, 0.0], [0.0, 8.759, 0.0], [-0.594, -0.343, 22.775]], "at_a_height_of_-1.06_ang": ["Ta 0.000 0.000 0.000", "Cu -0.633 1.155 2.179", "Cu 0.684 -1.125 2.179", "Cu 1.283 -2.227 -0.027", "Cu -1.287 2.225 -0.027", "Cu 1.283 2.245 -0.070", "Cu 2.586 -0.011 -0.070", "Cu -1.317 -2.243 -0.065", "Cu -2.601 -0.019 -0.065", "Cu -0.012 1.480 -2.160", "Cu 1.276 -0.750 -2.160", "Cu -1.294 -0.747 -2.162", "Cu -1.844 -1.065 2.060", "Cu 1.893 1.093 2.048", "Cu 2.507 1.447 -2.130", "Cu -0.006 -2.908 -2.118", "Cu -2.522 1.449 -2.118", "Cu -0.591 -3.265 2.081", "Cu -3.123 1.121 2.081", "Cu 3.186 -1.083 2.081", "Cu 0.656 3.301 2.081", "Cu -0.607 -0.351 4.177", "Cu 3.774 2.179 -0.060", "Cu -1.880 3.327 2.095", "Cu 1.942 -3.292 2.095", "Cu -0.010 4.380 -0.052", "Cu 3.789 -2.199 -0.052", "Cu -1.267 3.658 -2.127", "Cu 2.535 -2.927 -2.127", "Cu 3.800 -0.747 -2.137"], "at_the_reference": ["Ta 0.000 0.000 0.000", "Cu 1.291 2.236 0.000", "Cu 2.582 0.000 0.000", "Cu -1.291 -2.236 0.000", "Cu 1.291 -2.236 0.000", "Cu -2.582 0.000 0.000", "Cu -1.291 2.236 0.000", "Cu -1.293 -0.747 -2.122", "Cu -1.294 0.747 2.122", "Cu 0.000 1.494 -2.122", "Cu 0.000 -1.494 2.122", "Cu 1.294 -0.747 -2.122", "Cu 1.293 0.747 2.122", "Cu -2.517 -1.453 2.072", "Cu 2.517 1.453 -2.072", "Cu 2.518 -1.453 2.072", "Cu 0.000 -2.907 -2.072", "Cu 0.000 2.907 2.072", "Cu -2.518 1.453 -2.072", "Cu 3.793 2.190 0.000", "Cu 0.000 4.379 0.000", "Cu 3.793 -2.190 0.000", "Cu 3.807 -0.739 -2.080", "Cu -2.544 2.927 2.080", "Cu -1.263 3.666 -2.080", "Cu -1.263 -3.666 2.080", "Cu 1.263 3.666 -2.080", "Cu 1.263 -3.666 2.080", "Cu 2.544 -2.927 -2.080", "Cu -3.807 0.739 2.080"]}, "run_times": ["r²SCAN relaxation of the perfect crystal, in the DFT code (1 atoms): 12 s on 8 vCPUs (AMD EPYC).", "r²SCAN single points of the perfect crystal, in the DFT code (11 atoms): 170 s on 8 vCPUs (AMD EPYC).", "r²SCAN relaxations and single points along a slip, in the DFT code, 2 runs (11 atoms): 108 to 1,056 s each on 16 vCPUs (AMD EPYC).", "a search of a guest's sites and forms on the learned potential PET-MAD (132 atoms): 44 s on 16 vCPUs (Intel Xeon).", "r²SCAN runs of the wide cell without a guest, in the DFT code, 2 runs (132 atoms): 92 to 477 s each on 16 vCPUs (AMD EPYC).", "r²SCAN relaxation and single point of a guest at one site, in the DFT code, 5 runs (132 atoms): 818 to 1,268 s each on 16 vCPUs (AMD EPYC).", "PBEsol search for the perfect crystal's volume, in the DFT code (1 atoms): 4 s on 8 vCPUs (AMD EPYC).", "PBEsol single points on r²SCAN's structures, in the DFT code, 3 runs (132 atoms): 314 to 555 s each on 16 vCPUs (AMD EPYC).", "RPBE search for the perfect crystal's volume, in the DFT code (1 atoms): 6 s on 8 vCPUs (AMD EPYC).", "RPBE single points on r²SCAN's structures, in the DFT code, 3 runs (132 atoms): 319 to 539 s each on 16 vCPUs (AMD EPYC)."]}